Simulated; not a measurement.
{"series": "Rh at the grain boundaries of Mo (bcc)", "what_changes": "the boundary", "about": "These values are gathered from the members' own records, and the series may have further members that aren't given here. A pair of members is compared in the methods that have both. The methods disagree on it if two put it in opposite orders, each by more than any stated margin, and it's otherwise too close to tell if one is within that margin. Signs are counted likewise. A percentage is null where the mean size is within the margin. Agreement between methods doesn't show that they're right.", "quantities": [{"quantity": "segregation energy, in eV: the guest's lowest form at the boundary less its lowest in the bulk, so negative where it's bound", "methods_and_checks": ["r²SCAN relaxations, from a learned potential's search, with the other methods as single points on those structures, scaled to their own lattices. They're at 0 K, with one guest in a small periodic cell. In our tests on 14 cases in metals, twice the area moved the lowest segregation energy by 0.04 eV on average (6% of the mean size, and at most 0.20 eV), and the change in the work of separation by 0.05 eV on average (5% of the mean size, and at most 0.39 eV). Harder searches on other potentials found a form over 0.05 eV lower, in the bulk or at the boundary, in none of 40 random cases, and on the faces in 1 of 40. This sort missed its lab check, of segregation energies in metals. Differences between guests' enthalpies in one metal were off by 0.43 eV, or 139% of their measured size. The median of three of our higher-energy boundaries stood for a polycrystal. Ours is the lowest site's energy at 0 K, while a measurement is made hot, and averages over many sites."], "members": [{"member": "Σ3 (112)[1-10] symmetric tilt boundary", "r²SCAN": -0.55, "PBEsol": -0.53, "RPBE": -0.51}, {"member": "Σ3 (110) twist boundary", "r²SCAN": -0.51, "PBEsol": -0.48, "RPBE": -0.47}, {"member": "Σ5 (310)[001] symmetric tilt boundary", "r²SCAN": -0.86, "PBEsol": -0.83, "RPBE": -0.81}, {"member": "Σ13 (431)[-111] symmetric tilt boundary", "r²SCAN": -1.03, "PBEsol": -0.95, "RPBE": -0.92}, {"member": "Σ11 (332)[1-10] symmetric tilt boundary", "r²SCAN": -1.63, "PBEsol": -1.52, "RPBE": -1.45}, {"member": "Σ13 (510)[001] symmetric tilt boundary", "r²SCAN": -1.03, "PBEsol": -0.94, "RPBE": -0.92}, {"member": "Σ7 (321)[-111] symmetric tilt boundary", "r²SCAN": -1.22, "PBEsol": -1.16, "RPBE": -1.1}, {"member": "Σ3 (111)[1-10] symmetric tilt boundary", "r²SCAN": -1.39, "PBEsol": -1.3, "RPBE": -1.24}, {"member": "Σ17 (530)[001] symmetric tilt boundary", "r²SCAN": -1.37, "PBEsol": -1.25, "RPBE": -1.23}, {"member": "Σ9 (114)[1-10] symmetric tilt boundary", "r²SCAN": -1.34, "PBEsol": -1.27, "RPBE": -1.19}, {"member": "Σ19 (116)[1-10] symmetric tilt boundary", "r²SCAN": -1.62, "PBEsol": -1.57, "RPBE": -1.52}, {"member": "Σ5 (210)[001] symmetric tilt boundary", "r²SCAN": -1.2, "PBEsol": -1.13, "RPBE": -1.1}], "agreement": {"margin": 0.05, "all methods": {"on_each_member's_sign": {"agree": 12, "disagree": 0}, "on_each_pair's_order": {"agree": 59, "disagree": 0, "too_close_to_tell": 7}}, "PBEsol against r²SCAN": {"on_each_member's_sign": {"agree": 12, "disagree": 0}, "on_each_pair's_order": {"agree": 59, "disagree": 0, "too_close_to_tell": 7}, "mean_difference": 0.0683, "mean_absolute_difference_as_percent_of_the_mean_size": 6.0, "mean_absolute_difference_in_changes_between_members_as_percent_of_their_mean_size": 8.8}, "RPBE against r²SCAN": {"on_each_member's_sign": {"agree": 12, "disagree": 0}, "on_each_pair's_order": {"agree": 59, "disagree": 0, "too_close_to_tell": 7}, "mean_difference": 0.107, "mean_absolute_difference_as_percent_of_the_mean_size": 9.4, "mean_absolute_difference_in_changes_between_members_as_percent_of_their_mean_size": 12.3}}}, {"quantity": "change in the ideal work of separation, in eV for each guest, when the boundary is parted into two free faces, with the guest in its lowest form on or just under either face", "methods_and_checks": ["r²SCAN relaxations, from a learned potential's search, with the other methods as single points on those structures, scaled to their own lattices. They're at 0 K, with one guest in a small periodic cell. In our tests on 14 cases in metals, twice the area moved the lowest segregation energy by 0.04 eV on average (6% of the mean size, and at most 0.20 eV), and the change in the work of separation by 0.05 eV on average (5% of the mean size, and at most 0.39 eV). Harder searches on other potentials found a form over 0.05 eV lower, in the bulk or at the boundary, in none of 40 random cases, and on the faces in 1 of 40. This sort passed its lab check, of the sign of a guest's effect on cohesion in metals. Most of those measurements are loose, and the size of the change is unchecked."], "members": [{"member": "Σ3 (112)[1-10] symmetric tilt boundary", "r²SCAN": -0.54, "PBEsol": -0.47, "RPBE": -0.55}, {"member": "Σ3 (110) twist boundary", "r²SCAN": -0.43, "PBEsol": -0.4, "RPBE": -0.46}, {"member": "Σ5 (310)[001] symmetric tilt boundary", "r²SCAN": -0.66, "PBEsol": -0.52, "RPBE": -0.68}, {"member": "Σ13 (431)[-111] symmetric tilt boundary", "r²SCAN": -0.28, "PBEsol": -0.25, "RPBE": -0.35}, {"member": "Σ11 (332)[1-10] symmetric tilt boundary", "r²SCAN": 0.36, "PBEsol": 0.33, "RPBE": 0.19}, {"member": "Σ13 (510)[001] symmetric tilt boundary", "r²SCAN": -0.8, "PBEsol": -0.77, "RPBE": -0.81}, {"member": "Σ7 (321)[-111] symmetric tilt boundary", "r²SCAN": -0.13, "PBEsol": -0.07, "RPBE": -0.2}, {"member": "Σ3 (111)[1-10] symmetric tilt boundary", "r²SCAN": 0.14, "PBEsol": 0.16, "RPBE": 0.01}, {"member": "Σ17 (530)[001] symmetric tilt boundary", "r²SCAN": -0.12, "PBEsol": -0.15, "RPBE": -0.23}, {"member": "Σ9 (114)[1-10] symmetric tilt boundary", "r²SCAN": -0.16, "PBEsol": -0.12, "RPBE": -0.25}, {"member": "Σ19 (116)[1-10] symmetric tilt boundary", "r²SCAN": -0.16, "PBEsol": -0.09, "RPBE": -0.18}, {"member": "Σ5 (210)[001] symmetric tilt boundary", "note": "Relaxed again without the guest, the host of the lowest form on the faces ends in another form, 0.25 eV below the clean parted cell in r²SCAN. The guest's energies there count from that host. If it takes that form only once the guest has gone, they're too high by as much.", "r²SCAN": -0.4, "PBEsol": -0.36, "RPBE": -0.45}], "agreement": {"margin": 0.05, "all methods": {"on_each_member's_sign": {"agree": 11, "disagree": 0, "too_close_to_tell": 1}, "on_each_pair's_order": {"agree": 58, "disagree": 0, "too_close_to_tell": 8}}, "PBEsol against r²SCAN": {"on_each_member's_sign": {"agree": 12, "disagree": 0}, "on_each_pair's_order": {"agree": 58, "disagree": 0, "too_close_to_tell": 8}, "mean_difference": 0.0392, "mean_absolute_difference_as_percent_of_the_mean_size": 14.1, "mean_absolute_difference_in_changes_between_members_as_percent_of_their_mean_size": 13.1}, "RPBE against r²SCAN": {"on_each_member's_sign": {"agree": 11, "disagree": 0, "too_close_to_tell": 1}, "on_each_pair's_order": {"agree": 59, "disagree": 0, "too_close_to_tell": 7}, "mean_difference": -0.065, "mean_absolute_difference_as_percent_of_the_mean_size": 18.7, "mean_absolute_difference_in_changes_between_members_as_percent_of_their_mean_size": 15.7}}}]}